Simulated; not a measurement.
{"reaction": "Ir(acac)(CO)2 + TiCl4 → IrCl(CO)2 + Ti(acac)Cl3", "what": "Exchange of ligands in the gas: acac on Ir changes places with Cl on the Ti of TiCl4.", "abbreviations": {"acac": "acetylacetonate, C5H7O2"}, "about": "One reaction of two uncharged molecules in the gas. The first is a precursor for atomic layer or chemical vapour deposition, a fragment of one or the product of its earlier exchanges, and the other a co-reactant, etchant, by-product or radical that it may meet. Such reactions run where doses overlap, and are only analogues of those on a surface. The reaction was listed by rule, so the same pair may react faster in another way, and its molecules may never have been made. Each is taken as a monomer, though some, such as BH3 and many of Al's, dimerise. Formulas show which atoms are joined, and no multiple bonds.", "method": {"program": "PySCF 2.15.1, in Gaussian basis sets with density fitting. Elements beyond Kr have scalar-relativistic core potentials, and lighter ones no relativity.", "search": "The learned potential OrbMol-v2 searched each molecule's shapes, conformers and spins. It sought the path from random guesses with the bonds half made, and by drawing the free molecules together, and followed each saddle down on both sides. Isomers of one complex are taken to interconvert freely.", "structures": "The lowest few forms of each molecule and the lowest path's saddles were relaxed in ωB97X-D3(BJ), in def2-TZVP with def2-SVP on C and H. So were that path's intermediates, and the reactants' complex and the deepest one where the potential binds them by over 34 kJ/mol, in one whole spin. That functional also gave the harmonic vibrations (by finite differences), the dipoles, the Mayer bond orders and the Hirshfeld charges, whose free atoms are spherical, spin-restricted Hartree–Fock ones.", "energies": "Single points on those structures in def2-TZVPD, with no counterpoise correction. ωB97M-V is the main method, and each molecule has the spin that is lowest in it. Open shells are unrestricted, and so is a singlet saddle, pair's complex or molecule with a partly filled d shell, where ωB97X-D3(BJ) finds that lower. Those states were tested for stability only in that functional, from which the others start. The d⁰ molecules of Cr, Ru and Os were tested too, unless a doubt says otherwise, but are taken as open shells only where all four functionals prefer that by 8 kJ/mol or more, since exact exchange favours it. Other singlet molecules are restricted and untested. r²SCAN has no exact exchange, and usually puts barriers too low. Spin–orbit coupling is left out, but for the levels of free O, OH and halogen atoms, which are from separate first-order PBE0 runs in our DFT code.", "thermal_terms": "Ideal gases at 1 bar, of rigid rotors with unscaled harmonic vibrations, each in one conformer. The entropy of modes under about 100 cm⁻¹ is damped by Grimme's formula. All the methods share these terms.", "rates": "Transition-state theory from the free reactants over each saddle, with Eckart's tunnelling. That is in series with their meeting, as hard spheres 5 Å across, and with the products' parting, by detailed balance with such a meeting (or for a single product, with its falling apart at kT/h). They're forward rates, in the limit of high pressure, with any complex in a steady state. An error of 10 kJ/mol changes one eightfold at 300 °C. The shared entropies' error can be tenfold too, and isn't in the spread."}, "known_errors": ["Against measurements on small molecules, ωB97M-V missed three of our five marks. Its reaction enthalpies are off by 7 kJ/mol on average (8%) in 27 cases with no transition metal, which passed, and by 20 (24%) in 14 with one, which missed. Its 16 rates of abstraction are off threefold on average, which passed. Its 12 other rates are off twentyfold, and their changes between like cases by 106%, which missed. The worst are its only two of transition metals: Ti(NMe2)4 with NH3 is ten million times too slow, for no known reason, and Fe(CO)4 with H2, which changes spin, 20,000 times too fast. Its 20 activation energies are off by 7 kJ/mol (42%), which missed. In that order CCSD(T), which lacks that Ti case, is off by 6%, 16%, elevenfold, eightfold and 21%. Four more cases have no calculated rate. Nearly all the rates are of silanes and germanes, and none is of Mo, W, Ru, Rh or Ir, nor of an exchange between centres, a silylation, an addition to an oxo or a transfer of O.", "In 47 random cases with a rate, most of them small, a separate search from other random starts gave one over ten times higher in 1 (2%), by 300,000 times, and over ten times lower in 2.", "DFT refines only the potential's lowest saddle for a stage, unless that fails. "], "molecules": {"Ir(acac)(CO)2": {"spin": "singlet", "reacting_bonds": ["Ir–O 2.04 Å, order 0.47; summed over that group's 2 donor atoms, 0.94"], "charges_e": ["Ir +0.09"], "dipole_D": 4.24, "symmetry_number": 2}, "TiCl4": {"spin": "singlet", "reacting_bonds": ["Ti–Cl 2.16 Å, order 1.20"], "dipole_D": 0.0, "symmetry_number": 12}, "IrCl(CO)2": {"spin": "singlet", "reacting_bonds": ["Ir–Cl 2.23 Å, order 0.98"], "charges_e": ["Ir +0.11"], "dipole_D": 1.59, "symmetry_number": 2}, "Ti(acac)Cl3": {"spin": "singlet", "reacting_bonds": ["Ti–O 1.90 Å, order 0.69; summed over that group's 2 donor atoms, 1.19"], "dipole_D": 7.72, "symmetry_number": 1}}, "reaction_enthalpy_at_298_K_kJ_mol": {"ωB97M-V": 58.2, "PW6B95-D3(BJ)": 53.3, "PBE0-D3(BJ)": 54.7, "r²SCAN-D4": 56.0, "range": "4.9 kJ/mol, 9% of their mean size", "signs": "agree"}, "of_which_zero_point_kJ_mol": -3.5, "reaction_entropy_at_298_K_J_mol_K": 32.7, "ωB97M-V_reaction_free_energy_at_1_bar_kJ_mol": {"100 °C": 46.3, "200 °C": 43.5, "300 °C": 40.6, "400 °C": 37.8}, "paths": [{"whole_spin": "singlet", "tries": 192, "path": "The lowest found. A lower one may exist.", "stages": [{"saddle_between": "the reactants' complex and an intermediate with both the old and the new bonds, by descents on the potential, whose saddle is like this one", "imaginary_mode_cm-1": "72i", "enthalpy_over_the_free_reactants_at_298_K_kJ_mol": {"ωB97M-V": 15.0, "PW6B95-D3(BJ)": 18.2, "PBE0-D3(BJ)": 21.4, "r²SCAN-D4": 23.5, "range": "8.5 kJ/mol, 44% of their mean size", "signs": "agree"}, "of_which_zero_point_kJ_mol": 0.0, "entropy_at_298_K_J_mol_K": -176.5, "parting": ["Ir–O 2.09 Å, order 0.37; summed over that group's 2 donor atoms, 0.44", "Ti–Cl 2.30 Å, order 0.85"], "forming": ["Ir–Cl 2.58 Å, order 0.28", "Ti–O 2.01 Å, order 0.43"], "charge_on_the_first_reactants_atoms_e": 0.17, "structure_Å": "Ir 0.00 0.00 0.00; C 0.10 -4.18 1.07; H -0.81 -4.77 0.84; H 0.73 -4.19 0.17; H 0.63 -4.65 1.91; C -0.27 -2.76 1.37; O -0.89 -2.11 0.40; C -0.01 -2.17 2.58; H 0.39 -2.78 3.38; C -0.35 -0.80 2.88; C -0.56 -0.42 4.32; H 0.10 -0.99 4.99; H -0.43 0.66 4.46; H -1.60 -0.68 4.59; O -0.48 0.11 2.03; C 0.43 -0.12 -1.79; O 0.69 -0.21 -2.90; C 1.46 1.06 0.25; O 2.37 1.74 0.42; Ti -2.57 -2.36 -0.67; Cl -3.34 -3.62 0.96; Cl -2.52 -0.06 -0.57; Cl -4.47 -2.25 -1.77; Cl -1.42 -3.39 -2.22"}, {"saddle_between": "an intermediate with both the old and the new bonds and the products' complex, by descents in DFT", "imaginary_mode_cm-1": "80i", "enthalpy_over_the_free_reactants_at_298_K_kJ_mol": {"ωB97M-V": -42.0, "PW6B95-D3(BJ)": -46.3, "PBE0-D3(BJ)": -36.2, "r²SCAN-D4": -33.8, "range": "12.5 kJ/mol, 32% of their mean size", "signs": "agree"}, "of_which_zero_point_kJ_mol": 1.4, "entropy_at_298_K_J_mol_K": -190.6, "parting": ["Ir–O 2.28 Å, order 0.11", "Ti–Cl 2.46 Å, order 0.66"], "forming": ["Ir–Cl 2.39 Å, order 0.47", "Ti–O 1.89 Å, order 0.75; summed over that group's 2 donor atoms, 1.06"], "other_bonds_between_the_two": ["Ir–Cl 2.68 Å, order 0.26"], "charge_on_the_first_reactants_atoms_e": 0.23, "structure_Å": "Ir 0.00 0.00 0.00; C 0.98 -3.36 0.89; H 0.27 -3.20 1.72; H 1.74 -2.56 0.95; H 1.44 -4.34 1.02; C 0.24 -3.26 -0.41; O 0.07 -2.10 -0.90; C -0.29 -4.41 -1.02; H -0.08 -5.38 -0.57; C -1.17 -4.35 -2.10; C -1.83 -5.58 -2.64; H -1.53 -5.71 -3.69; H -2.92 -5.43 -2.63; H -1.58 -6.48 -2.07; O -1.48 -3.26 -2.70; C 0.74 1.53 0.66; O 1.21 2.50 1.05; C -0.56 -0.45 1.70; O -0.92 -0.75 2.74; Ti -0.68 -1.54 -2.80; Cl 0.67 0.44 -2.25; Cl -1.63 -0.75 -4.60; Cl -2.25 -0.60 -1.32; Cl 1.18 -2.42 -3.67"}], "lowest_complexes_found": [{"what": "the products' complex", "enthalpy_over_the_free_reactants_at_298_K_kJ_mol": {"ωB97M-V": -95.3, "PW6B95-D3(BJ)": -96.2, "PBE0-D3(BJ)": -89.1, "r²SCAN-D4": -80.8, "range": "15.4 kJ/mol, 17% of their mean size", "signs": "agree"}, "entropy_at_298_K_J_mol_K": -169.6, "parting": ["Ir–O 3.20 Å, order 0.00", "Ti–Cl 2.55 Å, order 0.56"], "forming": ["Ir–Cl 2.37 Å, order 0.51", "Ti–O 1.88 Å, order 0.77; summed over that group's 2 donor atoms, 1.31"], "other_bonds_between_the_two": ["Ir–Cl 2.38 Å, order 0.47"], "charge_on_the_first_reactants_atoms_e": 0.15}, {"what": "an intermediate with both the old and the new bonds", "enthalpy_over_the_free_reactants_at_298_K_kJ_mol": {"ωB97M-V": -53.2, "PW6B95-D3(BJ)": -57.4, "PBE0-D3(BJ)": -45.6, "r²SCAN-D4": -42.1, "range": "15.3 kJ/mol, 31% of their mean size", "signs": "agree"}, "entropy_at_298_K_J_mol_K": -178.9, "parting": ["Ir–O 2.12 Å, order 0.23", "Ti–Cl 2.46 Å, order 0.65"], "forming": ["Ir–Cl 2.38 Å, order 0.48", "Ti–O 1.91 Å, order 0.70; summed over that group's 2 donor atoms, 0.94"], "charge_on_the_first_reactants_atoms_e": 0.3}]}], "rates": {"°C": [100, 200, 300, 400], "log10_rate_constant_cm3_per_molecule_and_s": {"ωB97M-V": [-17.9, -17.3, -17.0, -16.7], "PW6B95-D3(BJ)": [-18.3, -17.7, -17.2, -16.9], "PBE0-D3(BJ)": [-18.7, -18.0, -17.5, -17.2], "r²SCAN-D4": [-19.0, -18.3, -17.7, -17.3], "range": [1.1, 1.0, 0.7, 0.6]}, "ωB97M-V_log10_chance_per_collision": [-8.2, -7.7, -7.3, -7.1], "ωB97M-V_limited_at_300_°C_by": "a saddle", "ωB97M-V_tunnelling_factor_at_the_highest_saddle": [1.0, 1.0, 1.0, 1.0]}, "run_times": ["search over shapes, conformers and spins, with the learned potential OrbMol-v2, 4 runs (5 to 19 atoms): 18 to 107 s each on 4 vCPUs (AMD EPYC, Intel Xeon).", "ωB97X-D3(BJ) relaxations and vibrations, and single points in four functionals, in PySCF, 3 runs (6 to 19 atoms): 1,382 to 1,696 s each on 16 vCPUs (AMD EPYC).", "ωB97X-D3(BJ) relaxations and vibrations, and single points in four functionals, in PySCF (5 atoms): 186 s on 8 vCPUs (AMD EPYC).", "search for a reaction's path, with the learned potential OrbMol-v2, 3 runs (24 atoms): 933 to 1,112 s each on 16 vCPUs (AMD EPYC).", "ωB97X-D3(BJ) saddle search and vibrations, and single points in four functionals, in PySCF, 2 runs (24 atoms): 7,072 to 14,568 s each on 32 vCPUs (AMD EPYC, Intel Xeon).", "ωB97X-D3(BJ) relaxation of a complex, its vibrations, and single points in four functionals, in PySCF, 2 runs (24 atoms): 7,213 to 12,331 s each on 32 vCPUs (AMD EPYC, Intel Xeon)."]}